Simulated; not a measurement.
{"formula": "KVNiAs2", "space_group": "I-4m2", "property": "magnetic ground state among collinear orders", "method": {"name": "r²SCAN", "program": "dft", "known_error": "On insulators without a U in our tests, it told rightly whether a magnet has a net moment or is an antiferromagnet in 124 of 135, missed measured ordered moments by 0.4 μB on average, and gave an order to 9 of 22 that really have none. Its competing phases and elements may have used any of our builds. Put on one zero, their energies agreed within 0.13 meV per atom in nine of ten, but about one magnetic run in fifty ended in another state."}, "notes": ["The moments are spins alone, and a site's is that within a sphere whose radius is about 0.4 of its atom's shortest bond."], "caution": "Some of these results are doubtful; see the notes after them.", "values": {"magnetic_order": "antiferromagnetic", "kind_of_order_is_decided_in_this_method": true, "net_moment_μB_per_formula_unit": 0.0, "site_moments_μB": {"V": [0.71, -0.71]}, "list_of_orders": [{"order": "the ground state's order (spins opposed in all of the V–V pairs at 3.88 Å and half at 7.50 Å)", "energy_meV_per_magnetic_atom": -18.0}, {"order": "spins opposed in none of the V–V pairs at 3.88 Å and all at 7.50 Å (0.4 μB on V)", "energy_meV_per_magnetic_atom": -1.1}, {"order": "parallel spins (0.3 μB on V)", "energy_meV_per_magnetic_atom": 0}, {"order": "no moments", "energy_meV_per_magnetic_atom": 4.9}]}, "structure": {"cell": {"a": 3.877, "c": 13.96}, "sites": [["K", "2a", 0, 0, 0], ["V", "2c", 0, 0.5, 0.25], ["Ni", "2d", 0, 0.5, 0.75], ["As", "4e", 0, 0, 0.3501]], "relaxed_in": "r²SCAN", "starting_structure": "a guess, made by putting other elements into another crystal's structure, and relaxing or resizing it with learned potentials"}, "ground_state": {"method": "r²SCAN", "program": "dft", "energy_above_hull_meV_per_atom": 0}, "notes_on_the_results": {"notes": ["By their coarse meshes of k-points, the list's energies can be several meV off.", "Spins are opposed in all of the V–V pairs at 3.88 Å and in none at 5.48 Å. The spins form alternating (110) layers, 2.7 Å apart.", "This is the lowest state found from five collinear starts. The list's distances and energies, per V, are from rougher runs with fewer k-points, on the structure relaxed from parallel spins. With the full k-points, and relaxed only where that promised a gain, this state lies 18.3 meV per V below parallel spins. Relaxing this order promised next to no gain, so its structure is the one to which the parallel start relaxed.", "Calculated moments can open a gap as narrow as this crystal's in one that is really a metal, as r²SCAN's do in TaSe₂, though a real gap may also be wider."]}}